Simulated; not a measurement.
{"series": "Thermal ALD on Ru(0001) from RuF5", "what_changes": "the co-reactant", "about": "These values are gathered from the members' own records, and the series may have further members that aren't given here. A pair of members is compared in the methods that have both. The methods disagree on it if two put it in opposite orders, each by more than any stated margin, and it's otherwise too close to tell if one is within that margin. Signs are counted likewise. A percentage is null where the mean size is within the margin. Agreement between methods doesn't show that they're right.", "quantities": [{"quantity": "the lowest temperature at which the film grows, limited or not, in K", "methods_and_checks": ["Our own mean-field simulations of thermal ALD on one face of the film, every 25 °C from 50 to 650 °C, with rate constants from plane-wave DFT: rev-vdW-DF2's structures and vibrations, and each functional's single points. The model has only the film's own surface and buries free carbon only where a quantity says so, so it can miss the decomposition that ends a real window. It assumes that by-products never return, so that an uphill cycle can run, that a dose of Si or B limits itself, and that just one layer of a compound film can react in a cycle, and mixes freely. It also assumes that H and a co-reactant's own species don't crowd the precursor's, though in DFT's layers they do. Many windows rest on that, so a note gives rev-vdW-DF2's value with shared crowding where it differs. Each cycle has its own list of steps, whose choice can change a carbon-bearing precursor's growth hundreds of times, and decide whether there is any. A full layer can jam, since a step's products need their whole size in it, which can give a false lack of growth. Growth can be very sensitive to those sizes: making one residue 7% smaller cut one cycle's a hundredfold, and giving fragments that differ only in H their own sizes, in place of one, moved some onsets by over 200 K, in several functionals alike. Growth counts as the film's where it's near its composition, the precursor doesn't go on depositing with its residues, and no one foreign solid stays favoured, with over one atom a nm² of its foreign elements on the face, through all the doses (in unlimited growth, the precursor's) of the last cycle, or of most of the last ones where they swing. One usually is after some dose, so a real film may be impure. Growth doesn't count as self-limited where a longer dose of the precursor, or of a co-reactant with Al or Zn, was found to raise the deposit steeply, to several layers. All four functionals put every checked deposition from a halide, a carbonyl or RuO4 too far uphill, by about half of its enthalpy's mean size, so a lack of growth, or etching, may be false even where they agree. This model missed our pass mark against published processes (70% of each outcome right, and temperatures within 50 K, better than guessing their median and 75% in order). So did an earlier version, whose cases guided its changes. It ran at its own doses, on flat faces, and is fitted to no case, but wasn't built blind to any. Growth counted, self-limited or not, at any temperature that the paper tried, unless one foreign solid stayed favoured. The figures are rev-vdW-DF2's. Its new cases are too few for a pass. Of 6 processes that grew the metal, it grew it in 3, but all of those are just old cases with one more dose. In 6 that grew an oxide or a nitride, it grew no metal, but nothing else either. For 7 precursors, its temperatures of decomposition were a mean 219 K from the published ones (42% of the absolute temperature; +162 K with its sign), or 120 K (23%; +40 K) if their carbon can become graphite, against 85 K for guessing their median. Many of the published ones are only upper bounds, and one is disputed. On the old cases, which are no test of the changes, it grew the metal in 19 of the 24 that did (RPBE in 4, and rev-vdW-DF2 in 2 if every adsorbate crowds every other), and wrongly in 3 of the 11 that didn't. It was off by 78 K (16%; +58 K) in 18 lowest reported temperatures of growth, against 47 K for guessing, and by 267 K (50%; +255 K) in 8 of decomposition, or 126 K (24%; +37 K) with graphite, against 86 K. Temperatures outside 50 to 650 °C count as those ends, and without graphite 9 of the 15 precursors didn't decompose below 650 °C. Most of the processes that grew the metal burn the ligands of Ru, Rh or Ir, and none confirms the model's growth from a chloride, or of a silicide or an aluminide. The model also missed our pass mark on published processes for Co, Cu, Ni, Pt, W and four nitrides, with no silicide or aluminide among them. They were listed beforehand, but the model was then changed after runs on closely related cycles, and a few weren't calculated. In rev-vdW-DF2 it grew the metal in 13 of 15 that did (7 if every adsorbate crowds every other, and 4 in RPBE), though two of those were only a Cu precursor's own decomposition. The count stayed at 13 until more of nitrogen's steps were added, which made it 14, but that came after these results had been seen, so the gain is no test. It grew the metal in just 2 of 12 more that had been set aside as poorer tests. It grew a conducting nitride in 2 of 10 that did, and only from 450 °C. Of 28 that gave an oxide, another nitride or nothing, it wrongly grew the conductor in 11 (4 with that crowding), and nothing in 14. With O₂ or O₃ as the only co-reactant, all 12 processes of Co, Cu, Ni and W really gave oxides, but it gave the metal in 7. It was off by a mean 122 K (23% of the absolute temperature; +89 K with its sign) in 11 lowest reported temperatures of growth, most of all on the nitrides, against 79 K for guessing their median. In 11 temperatures of decomposition, many only bounds and none on Cu or Ni, it was off by 264 K (51%; +264 K), or 135 K (26%; +84 K) with graphite, against 66 K. Those figures count as 650 °C the 2 that didn't grow below that, and the 7 that didn't decompose (1 with graphite)."], "members": [{"member": "(CH3)2NNH2", "note": "None up to 923 K in rev-vdW-DF2, r²SCAN+rVV10, optB88-vdW and RPBE. With shared crowding, 923 K. How much of it would form wasn't calculated. That rate is an upper bound, and the pressure can be several powers of ten off, so any etching, onset or end of growth there is unsure. "}, {"member": "(CH3)3CNH2", "note": "None up to 923 K in rev-vdW-DF2, r²SCAN+rVV10, optB88-vdW and RPBE. That rate is an upper bound, and the pressure can be several powers of ten off, so any etching, onset or end of growth there is unsure."}, {"member": "Al(CH3)3", "note": "None up to 923 K in rev-vdW-DF2, r²SCAN+rVV10, optB88-vdW and RPBE. With shared crowding, 923 K. How much of it would form wasn't calculated. That rate is an upper bound, and the pressure can be several powers of ten off, so any etching, onset or end of growth there is unsure. At 400 °C in rev-vdW-DF2 the cycles don't settle, but swing, and their mean is given. Such swings need the model's uniform layer, and may not be real."}, {"member": "AlH3(N(CH3)3)", "note": "None up to 923 K in rev-vdW-DF2, r²SCAN+rVV10, optB88-vdW and RPBE. With shared crowding, 873 K. How much of it would form wasn't calculated. No calculated solid limits how fast AlHF2 can leave, so that volatility is assumed. That rate is an upper bound, and the pressure can be several powers of ten off, so any etching, onset or end of growth there is unsure. Such swings need the model's uniform layer, and may not be real."}, {"member": "B2H6", "note": "How much of it would form wasn't calculated. The model keeps such atoms on top, for another dose to remove, so a real film may be less pure, or that solid. That rate is an upper bound, and the pressure can be several powers of ten off, so any etching, onset or end of growth there is unsure."}, {"member": "CH3CH(CH3)OH", "note": "None up to 923 K in rev-vdW-DF2, r²SCAN+rVV10, optB88-vdW and RPBE. That rate is an upper bound, and the pressure can be several powers of ten off, so any etching, onset or end of growth there is unsure."}, {"member": "CH3CH2I and then H2", "note": "None up to 923 K in RPBE. The model keeps such atoms on top, for another dose to remove, so a real film may be less pure, or that solid. That rate is an upper bound, and the pressure can be several powers of ten off, so any etching, onset or end of growth there is unsure. Up to 400 °C the film is etched as RuF4 (which is assumed to be as volatile as RhF4) in only some functionals (400 °C in RPBE), so that may be their error."}, {"member": "CH3CH2OH", "note": "None up to 923 K in rev-vdW-DF2, r²SCAN+rVV10, optB88-vdW and RPBE. How much of it would form wasn't calculated. That rate is an upper bound, and the pressure can be several powers of ten off, so any etching, onset or end of growth there is unsure. "}, {"member": "CH3OH", "note": "None up to 923 K in RPBE. The model keeps such atoms on top, for another dose to remove, so a real film may be less pure, or that solid. That rate is an upper bound, and the pressure can be several powers of ten off, so any etching, onset or end of growth there is unsure. Such swings need the model's uniform layer, and may not be real. Up to 400 °C the film is etched as RuF4 (which is assumed to be as volatile as RhF4) in only some functionals (400 °C in RPBE), so that may be their error."}, {"member": "H2", "note": "That rate is an upper bound, and the pressure can be several powers of ten off, so any etching, onset or end of growth there is unsure. "}, {"member": "H2O", "note": "None up to 923 K in rev-vdW-DF2, r²SCAN+rVV10, optB88-vdW and RPBE. That rate is an upper bound, and the pressure can be several powers of ten off, so any etching, onset or end of growth there is unsure."}, {"member": "HCHO", "note": "None up to 923 K in RPBE. That rate is an upper bound, and the pressure can be several powers of ten off, so any etching, onset or end of growth there is unsure."}, {"member": "HCOOH", "note": "None up to 923 K in r²SCAN+rVV10 and RPBE. The model keeps such atoms on top, for another dose to remove, so a real film may be less pure, or that solid. That rate is an upper bound, and the pressure can be several powers of ten off, so any etching, onset or end of growth there is unsure."}, {"member": "HI and then H2", "note": "That rate is an upper bound, and the pressure can be several powers of ten off, so any etching, onset or end of growth there is unsure. "}, {"member": "N2H4", "note": "That rate is an upper bound, and the pressure can be several powers of ten off, so any etching, onset or end of growth there is unsure. Such swings need the model's uniform layer, and may not be real."}, {"member": "NH3", "note": "None up to 923 K in RPBE. That rate is an upper bound, and the pressure can be several powers of ten off, so any etching, onset or end of growth there is unsure. Up to 400 °C the film is etched as RuF4 (which is assumed to be as volatile as RhF4) in only some functionals (350 to 400 °C in RPBE), so that may be their error.", "rev-vdW-DF2": 648.0, "optB88-vdW": 648.0}, {"member": "NH3 and then H2", "note": "None up to 923 K in RPBE. That rate is an upper bound, and the pressure can be several powers of ten off, so any etching, onset or end of growth there is unsure. Up to 400 °C the film is etched as RuF4 (which is assumed to be as volatile as RhF4) in only some functionals (350 to 400 °C in RPBE), so that may be their error."}, {"member": "Si2H6", "note": "With shared crowding, none. How much of it would form wasn't calculated. The model keeps such atoms on top, for another dose to remove, so a real film may be less pure, or that solid. That rate is an upper bound, and the pressure can be several powers of ten off, so any etching, onset or end of growth there is unsure."}, {"member": "SiH(CH3)3", "note": "None up to 923 K in rev-vdW-DF2, r²SCAN+rVV10, optB88-vdW and RPBE. How much of it would form wasn't calculated. That rate is an upper bound, and the pressure can be several powers of ten off, so any etching, onset or end of growth there is unsure. Such swings need the model's uniform layer, and may not be real."}, {"member": "SiH4", "note": "How much of it would form wasn't calculated. The model keeps such atoms on top, for another dose to remove, so a real film may be less pure, or that solid. That rate is an upper bound, and the pressure can be several powers of ten off, so any etching, onset or end of growth there is unsure."}, {"member": "Zn(C2H5)2", "note": "None up to 923 K in rev-vdW-DF2, r²SCAN+rVV10, optB88-vdW and RPBE. How much of it would form wasn't calculated. In r²SCAN+rVV10 the equations couldn't be integrated at some temperatures up to 400 °C, which count as giving no growth. That rate is an upper bound, and the pressure can be several powers of ten off, so any etching, onset or end of growth there is unsure. Such swings need the model's uniform layer, and may not be real."}, {"member": "chd", "note": "None up to 923 K in rev-vdW-DF2, r²SCAN+rVV10, optB88-vdW and RPBE. That rate is an upper bound, and the pressure can be several powers of ten off, so any etching, onset or end of growth there is unsure."}]}, {"quantity": "the width of the film's window of self-limited growth up to 400 °C, in K (25 for each temperature in it)", "methods_and_checks": ["Our own mean-field simulations of thermal ALD on one face of the film, every 25 °C from 50 to 650 °C, with rate constants from plane-wave DFT: rev-vdW-DF2's structures and vibrations, and each functional's single points. The model has only the film's own surface and buries free carbon only where a quantity says so, so it can miss the decomposition that ends a real window. It assumes that by-products never return, so that an uphill cycle can run, that a dose of Si or B limits itself, and that just one layer of a compound film can react in a cycle, and mixes freely. It also assumes that H and a co-reactant's own species don't crowd the precursor's, though in DFT's layers they do. Many windows rest on that, so a note gives rev-vdW-DF2's value with shared crowding where it differs. Each cycle has its own list of steps, whose choice can change a carbon-bearing precursor's growth hundreds of times, and decide whether there is any. A full layer can jam, since a step's products need their whole size in it, which can give a false lack of growth. Growth can be very sensitive to those sizes: making one residue 7% smaller cut one cycle's a hundredfold, and giving fragments that differ only in H their own sizes, in place of one, moved some onsets by over 200 K, in several functionals alike. Growth counts as the film's where it's near its composition, the precursor doesn't go on depositing with its residues, and no one foreign solid stays favoured, with over one atom a nm² of its foreign elements on the face, through all the doses (in unlimited growth, the precursor's) of the last cycle, or of most of the last ones where they swing. One usually is after some dose, so a real film may be impure. Growth doesn't count as self-limited where a longer dose of the precursor, or of a co-reactant with Al or Zn, was found to raise the deposit steeply, to several layers. All four functionals put every checked deposition from a halide, a carbonyl or RuO4 too far uphill, by about half of its enthalpy's mean size, so a lack of growth, or etching, may be false even where they agree. This model missed our pass mark against published processes (70% of each outcome right, and temperatures within 50 K, better than guessing their median and 75% in order). So did an earlier version, whose cases guided its changes. It ran at its own doses, on flat faces, and is fitted to no case, but wasn't built blind to any. Growth counted, self-limited or not, at any temperature that the paper tried, unless one foreign solid stayed favoured. The figures are rev-vdW-DF2's. Its new cases are too few for a pass. Of 6 processes that grew the metal, it grew it in 3, but all of those are just old cases with one more dose. In 6 that grew an oxide or a nitride, it grew no metal, but nothing else either. For 7 precursors, its temperatures of decomposition were a mean 219 K from the published ones (42% of the absolute temperature; +162 K with its sign), or 120 K (23%; +40 K) if their carbon can become graphite, against 85 K for guessing their median. Many of the published ones are only upper bounds, and one is disputed. On the old cases, which are no test of the changes, it grew the metal in 19 of the 24 that did (RPBE in 4, and rev-vdW-DF2 in 2 if every adsorbate crowds every other), and wrongly in 3 of the 11 that didn't. It was off by 78 K (16%; +58 K) in 18 lowest reported temperatures of growth, against 47 K for guessing, and by 267 K (50%; +255 K) in 8 of decomposition, or 126 K (24%; +37 K) with graphite, against 86 K. Temperatures outside 50 to 650 °C count as those ends, and without graphite 9 of the 15 precursors didn't decompose below 650 °C. Most of the processes that grew the metal burn the ligands of Ru, Rh or Ir, and none confirms the model's growth from a chloride, or of a silicide or an aluminide. The model also missed our pass mark on published processes for Co, Cu, Ni, Pt, W and four nitrides, with no silicide or aluminide among them. They were listed beforehand, but the model was then changed after runs on closely related cycles, and a few weren't calculated. In rev-vdW-DF2 it grew the metal in 13 of 15 that did (7 if every adsorbate crowds every other, and 4 in RPBE), though two of those were only a Cu precursor's own decomposition. The count stayed at 13 until more of nitrogen's steps were added, which made it 14, but that came after these results had been seen, so the gain is no test. It grew the metal in just 2 of 12 more that had been set aside as poorer tests. It grew a conducting nitride in 2 of 10 that did, and only from 450 °C. Of 28 that gave an oxide, another nitride or nothing, it wrongly grew the conductor in 11 (4 with that crowding), and nothing in 14. With O₂ or O₃ as the only co-reactant, all 12 processes of Co, Cu, Ni and W really gave oxides, but it gave the metal in 7. It was off by a mean 122 K (23% of the absolute temperature; +89 K with its sign) in 11 lowest reported temperatures of growth, most of all on the nitrides, against 79 K for guessing their median. In 11 temperatures of decomposition, many only bounds and none on Cu or Ni, it was off by 264 K (51%; +264 K), or 135 K (26%; +84 K) with graphite, against 66 K. Those figures count as 650 °C the 2 that didn't grow below that, and the 7 that didn't decompose (1 with graphite)."], "members": [{"member": "(CH3)2NNH2", "note": "That rate is an upper bound, and the pressure can be several powers of ten off, so any etching, onset or end of growth there is unsure. ", "rev-vdW-DF2": 0.0, "optB88-vdW": 0.0, "RPBE": 0.0}, {"member": "(CH3)3CNH2", "note": "That rate is an upper bound, and the pressure can be several powers of ten off, so any etching, onset or end of growth there is unsure.", "rev-vdW-DF2": 0.0, "optB88-vdW": 0.0, "RPBE": 0.0}, {"member": "Al(CH3)3", "note": "That rate is an upper bound, and the pressure can be several powers of ten off, so any etching, onset or end of growth there is unsure. At 400 °C in rev-vdW-DF2 the cycles don't settle, but swing, and their mean is given. Such swings need the model's uniform layer, and may not be real.", "rev-vdW-DF2": 0.0, "optB88-vdW": 0.0, "RPBE": 0.0}, {"member": "AlH3(N(CH3)3)", "note": "No calculated solid limits how fast AlHF2 can leave, so that volatility is assumed. That rate is an upper bound, and the pressure can be several powers of ten off, so any etching, onset or end of growth there is unsure. Such swings need the model's uniform layer, and may not be real.", "rev-vdW-DF2": 0.0, "optB88-vdW": 0.0, "RPBE": 0.0}, {"member": "B2H6", "note": "With shared crowding, 200 K. The model keeps such atoms on top, for another dose to remove, so a real film may be less pure, or that solid. That rate is an upper bound, and the pressure can be several powers of ten off, so any etching, onset or end of growth there is unsure.", "RPBE": 200.0}, {"member": "CH3CH(CH3)OH", "note": "That rate is an upper bound, and the pressure can be several powers of ten off, so any etching, onset or end of growth there is unsure.", "rev-vdW-DF2": 0.0, "optB88-vdW": 0.0, "RPBE": 0.0}, {"member": "CH3CH2I and then H2", "note": "The model keeps such atoms on top, for another dose to remove, so a real film may be less pure, or that solid. That rate is an upper bound, and the pressure can be several powers of ten off, so any etching, onset or end of growth there is unsure. Up to 400 °C the film is etched as RuF4 (which is assumed to be as volatile as RhF4) in only some functionals (400 °C in RPBE), so that may be their error.", "RPBE": 0.0}, {"member": "CH3CH2OH", "note": "That rate is an upper bound, and the pressure can be several powers of ten off, so any etching, onset or end of growth there is unsure. ", "rev-vdW-DF2": 0.0, "optB88-vdW": 0.0, "RPBE": 0.0}, {"member": "CH3OH", "note": "With shared crowding, 50 K. The model keeps such atoms on top, for another dose to remove, so a real film may be less pure, or that solid. That rate is an upper bound, and the pressure can be several powers of ten off, so any etching, onset or end of growth there is unsure. Such swings need the model's uniform layer, and may not be real. Up to 400 °C the film is etched as RuF4 (which is assumed to be as volatile as RhF4) in only some functionals (400 °C in RPBE), so that may be their error.", "rev-vdW-DF2": 75.0, "optB88-vdW": 75.0, "RPBE": 0.0}, {"member": "H2", "note": "That rate is an upper bound, and the pressure can be several powers of ten off, so any etching, onset or end of growth there is unsure. ", "RPBE": 0.0}, {"member": "H2O", "note": "That rate is an upper bound, and the pressure can be several powers of ten off, so any etching, onset or end of growth there is unsure.", "rev-vdW-DF2": 0.0, "optB88-vdW": 0.0, "RPBE": 0.0}, {"member": "HCHO", "note": "With shared crowding, 75 K. That rate is an upper bound, and the pressure can be several powers of ten off, so any etching, onset or end of growth there is unsure.", "RPBE": 0.0}, {"member": "HCOOH", "note": "With shared crowding, 0 K. The model keeps such atoms on top, for another dose to remove, so a real film may be less pure, or that solid. That rate is an upper bound, and the pressure can be several powers of ten off, so any etching, onset or end of growth there is unsure.", "rev-vdW-DF2": 50.0, "RPBE": 0.0}, {"member": "HI and then H2", "note": "That rate is an upper bound, and the pressure can be several powers of ten off, so any etching, onset or end of growth there is unsure. ", "RPBE": 0.0}, {"member": "N2H4", "note": "With shared crowding, 0 K. That rate is an upper bound, and the pressure can be several powers of ten off, so any etching, onset or end of growth there is unsure. Such swings need the model's uniform layer, and may not be real.", "RPBE": 0.0}, {"member": "NH3", "note": "With shared crowding, 0 K. That rate is an upper bound, and the pressure can be several powers of ten off, so any etching, onset or end of growth there is unsure. Up to 400 °C the film is etched as RuF4 (which is assumed to be as volatile as RhF4) in only some functionals (350 to 400 °C in RPBE), so that may be their error.", "rev-vdW-DF2": 50.0, "optB88-vdW": 50.0, "RPBE": 0.0}, {"member": "NH3 and then H2", "note": "With shared crowding, 50 K. That rate is an upper bound, and the pressure can be several powers of ten off, so any etching, onset or end of growth there is unsure. Up to 400 °C the film is etched as RuF4 (which is assumed to be as volatile as RhF4) in only some functionals (350 to 400 °C in RPBE), so that may be their error.", "RPBE": 0.0}, {"member": "Si2H6", "note": "With shared crowding, 0 K. The model keeps such atoms on top, for another dose to remove, so a real film may be less pure, or that solid. That rate is an upper bound, and the pressure can be several powers of ten off, so any etching, onset or end of growth there is unsure."}, {"member": "SiH(CH3)3", "note": "That rate is an upper bound, and the pressure can be several powers of ten off, so any etching, onset or end of growth there is unsure. Such swings need the model's uniform layer, and may not be real.", "rev-vdW-DF2": 0.0, "optB88-vdW": 0.0, "RPBE": 0.0}, {"member": "SiH4", "note": "With shared crowding, 25 K. The model keeps such atoms on top, for another dose to remove, so a real film may be less pure, or that solid. That rate is an upper bound, and the pressure can be several powers of ten off, so any etching, onset or end of growth there is unsure."}, {"member": "Zn(C2H5)2", "note": "In r²SCAN+rVV10 the equations couldn't be integrated at some temperatures up to 400 °C, which count as giving no growth. That rate is an upper bound, and the pressure can be several powers of ten off, so any etching, onset or end of growth there is unsure. Such swings need the model's uniform layer, and may not be real.", "rev-vdW-DF2": 0.0, "optB88-vdW": 0.0, "RPBE": 0.0}, {"member": "chd", "note": "That rate is an upper bound, and the pressure can be several powers of ten off, so any etching, onset or end of growth there is unsure.", "rev-vdW-DF2": 0.0, "optB88-vdW": 0.0, "RPBE": 0.0}]}]}